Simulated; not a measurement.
{"material": "P2₁2₁2₁ BaGeO₃(001) on F-43m BeTe(100)", "family": "junctions of semiconductors and insulators", "design": {"substrate": "BeTe", "film": "BaGeO3", "fit": 1}, "method": "One abrupt interface between two stoichiometric slabs in vacuum, at 0 K, with the film strained to the substrate. Indices are on the axes of each space group's standard setting. Each crystal was relaxed beforehand in r²SCAN+rVV10 in VASP. The learned potential PET-MAD ranked its faces and endings, and with D3 chose the arrangement, and but for magnetic metals and some other magnets set the film's thinning and inner displacements and each slab's far face, which DFT holds as they are. r²SCAN+rVV10 in our DFT code (PAW, 480 eV, dipole correction) relaxed up to 6 Å on each side of the interface, and the same atoms of each slab alone, for up to three pairs of endings. The values are those of the pair with the highest work of separation less the cost of its two cuts, which is the potential's less what the bare slabs gain in DFT. Band edges are those of the unstrained bulk crystals in HSE06, plus any spin–orbit shift from r²SCAN in VASP, lined up by the atoms' potentials in each slab's middle, and followed to the interface along any field there.", "check_against_measurements": {"summary": "The valence offsets were compared with published measurements on 103 pairs, whatever face was measured, and the conduction offsets on 40, many of them derived from measured gaps. They were 0.91 and 0.93 eV off (root mean square). Half of the valence offsets were within 0.38 eV, but 19 missed by over 1 eV, and the worst by 3.9 eV. Sorted afterwards, those with a face that is said to be made neutral by a partly filled plane, or with a warning of a field, did no better than predicting no change, and those with a gap of over 6 eV were about 1.2 eV off. The work and the dipole are unchecked. About a fifth of the library was added after this comparison: most of its magnets, ordered alloys and semimetals, every crystal of over 24 atoms, and those with Pr, Nd or a noble gas.", "properties": {"valence offset": {"bar": "missed, with a mean error in a change of 0.92 eV, against a bar of 0.35 and 1.76 for predicting no change", "least_change_taken_as_resolved": "0.95 eV"}, "conduction offset": {"bar": "missed, with a mean error in a change of 0.70 eV, against a bar of 0.35 and 1.42 for predicting no change", "least_change_taken_as_resolved": "0.95 eV"}}}, "known_limit": "Our DFT code often warns that a k-mesh, which is shifted off Γ, lacks the crystal's symmetry. For 107 bulk crystals with that warning, the HSE06 gaps were within 0.1 eV of VASP's. Its effect on the slabs is untested.", "warnings": ["Nothing tests how far the two crystals would react in time, or whether this interface could be grown. Other faces, endings or oxygen contents can give very different values."], "caution": "Some of these results are doubtful; see the notes after them.", "substrate": {"formula": "BeTe", "space_group": "F-43m", "lattice_lengths_A": [5.645, 5.645, 5.645], "face": "(100)", "cells_in_the_ending": 2, "outer_planes_before_relaxing": "Be, Te₂ at 1.4 Å, Be₂ at 2.8 Å", "on_the_relaxed_bare_face": "each element's outermost atom lies at a depth of 0.0 Å for Be and 0.1 Å for Te", "hse06_gap_eV": 2.38, "r2scan_rvv10_gap_without_spin_orbit_coupling_eV": 2.3, "spin_orbit_coupling_included": true, "bare_ionisation_energy_eV": 5.6, "bare_electron_affinity_eV": 3.21}, "film": {"formula": "BaGeO3", "space_group": "P2_12_12_1", "lattice_lengths_A": [4.594, 5.7, 12.793], "face": "(001)", "cells_in_the_ending": 1, "outer_planes_before_relaxing": "O, Ba at 0.5 Å, GeO at 1.2 Å, O at 1.6 Å", "on_the_relaxed_bare_face": "each element's outermost atom lies at a depth of 0.0 Å for O, 0.4 Å for Ba and 1.2 Å for Ge", "note": "The lattice lengths are the unstrained crystal's, and the bare levels the strained film's.", "hse06_gap_eV": 5.51, "r2scan_rvv10_gap_without_spin_orbit_coupling_eV": 4.32, "spin_orbit_coupling_included": true, "bare_ionisation_energy_eV": 6.63, "bare_electron_affinity_eV": 1.12}, "fit": "5 cells of BaGeO₃(001) on 8 of BeTe(100), with [010] along [001], in 127.5 Å² and 262 atoms; the film is strained by −1.0% and −1.7% in the plane and +1.3% along its normal", "values": {"valence_offset_eV": -4.0, "conduction_offset_eV": -0.88, "work_of_separation_J_per_m2": 1.26, "shortest_distance_across_A": 1.52, "interface_dipole_eV": -2.97, "alignment": "staggered (type II), with the lower conduction edge in BaGeO₃ and the higher valence edge in BeTe"}, "standard_errors": {}, "definitions": {"valence_offset_eV": "The film's valence edge less the substrate's.", "conduction_offset_eV": "The film's conduction edge less the substrate's.", "work_of_separation_J_per_m2": "The energy to part the interface into two relaxed slabs, with the film still strained.", "shortest_distance_across_A": "The shortest distance between an atom of the substrate and one of the film.", "interface_dipole_eV": "How far joining raises the film's levels against the substrate's, from where a common vacuum level puts them."}, "search": ["the learned potential PET-MAD, with D3's dispersion, relaxed 32 placings of 2 pairs of endings, and has a work of separation of 1.35 J/m² for this one", "BeTe(100) is made neutral by a partly filled outer plane, and ends, before relaxing and in 2 cells of its face, in Be, Te₂ at 1.4 Å, Be₂ at 2.8 Å", "BaGeO₃ ends, before relaxing and in one cell of its face, in O, Ba at 0.5 Å, GeO at 1.2 Å, O at 1.6 Å", "BaGeO₃ is chiral, and the search may have laid it in either hand"], "other_endings": ["in the same DFT with BeTe ending in Te, Be₂ at 1.4 Å, Te₂ at 2.8 Å, which ranks 1.12 J/m² behind: valence offset −0.52 eV, conduction offset +2.60 eV, dipole −0.29 eV and work of separation 0.21 J/m², with a bare ionisation energy of 6.40 eV for BeTe and O–Te nearest across (its joined cell's furthest atom, of Be, moved 0.60 Å)"], "bonding": "shortest distance across 1.52 Å (O–Be, the film's atom first); contacts within 1.17 times their covalent radii and 0.7 Å of both atoms' shortest: O–Be 3.1 per nm² at 1.52–1.55 Å, Ba–Te 6.3 per nm² at 3.33–3.99 Å", "structure": {"cell_A": [[3.992, 3.992, 0.0], [-15.966, 15.966, 0.0], [0.0, 0.0, 50.4]], "symbols": "Be Te Te Be Be Te Te Be Be Te Te Be Be Te Te Be Be Te Te Be Be Te Te Be Be Te Te Be Be Te Te Be Be Te Te Be Be Te Te Be Be Te Te Be Be Te Te Be Be Te Te Be Be Te Te Be Be Te Te Be Be Te Te Be Be Te Te Be Be Te Te Be Be Te Te Be Be Te Te Be Be Te Te Be Be Te Te Be Be Te Te Be Be Te Te Be Be Te Te Be Be Te Te Be Be Te Te Be Be Te Te Be O Ba O Ge O O Ge O Ba O O Ba O Ge O O Ge O Ba O O Ba O Ge O O Ge O Ba O O Ba O Ge O O Ge O Ba O O Ba O Ge O O Ge O Ba O O Ba O Ge O O Ge O Ba O O Ba O Ge O O Ge O Ba O O Ba O Ge O O Ge O Ba O O Ba O Ge O O Ge O Ba O O Ba O Ge O O Ge O Ba O O Ba O Ge O O Ge O Ba O O Ba O Ge O O Ge O Ba O O Ba O Ge O O Ge O Ba O O Ba O Ge O O Ge O Ba O O Ba O Ge O O Ge O Ba O", "substrate_atoms": 112, "positions_from_the_learned_potential_A": [[-1.92, 5.99, 6.93], [-1.99, 3.79, 6.68], [2.0, 4.19, 6.68], [-3.99, 4.0, 8.15], [0.0, 3.98, 8.15], [-0.01, 5.99, 9.59], [0.01, 2.0, 9.6], [-2.0, 5.99, 11.0], [-2.0, 2.0, 11.0], [-2.0, 3.99, 12.41], [2.0, 3.99, 12.41], [0.0, 0.0, 13.82], [0.0, 3.99, 13.82], [0.0, 5.99, 15.23], [-0.0, 2.0, 15.23], [-2.0, 5.99, 16.65], [-2.0, 2.0, 16.65], [-2.0, 3.99, 18.06], [2.0, 3.99, 18.06], [-11.98, 19.94, 19.47], [-0.01, 3.98, 19.44], [-0.02, 5.97, 20.8], [-0.04, 1.99, 20.83], [1.9, 2.02, 22.29], [1.94, 5.92, 22.22], [-2.18, 3.98, 23.47], [1.9, 4.01, 23.8], [-0.27, 4.21, 24.73], [-5.91, 9.98, 6.93], [-5.98, 7.78, 6.68], [-1.99, 8.18, 6.68], [-7.98, 7.99, 8.15], [-3.99, 7.98, 8.15], [-4.01, 9.98, 9.59], [-3.98, 5.99, 9.6], [-5.99, 9.98, 11.0], [-5.99, 5.99, 11.0], [-5.99, 7.98, 12.41], [-2.0, 7.98, 12.41], [-3.99, 3.99, 13.82], [-3.99, 7.98, 13.82], [-3.99, 9.98, 15.23], [-3.99, 5.99, 15.23], [-5.99, 9.98, 16.65], [-5.99, 5.99, 16.65], [-5.99, 7.98, 18.06], [-2.0, 7.98, 18.06], [-3.98, 3.99, 19.45], [-4.0, 8.0, 19.44], [-3.94, 9.99, 20.81], [-3.98, 6.0, 20.8], [-2.0, 6.03, 22.21], [-1.96, 9.93, 22.23], [-5.91, 7.98, 23.53], [-1.84, 7.98, 23.72], [-3.92, 7.75, 24.75], [-9.9, 13.97, 6.93], [-9.97, 11.77, 6.68], [-5.99, 12.17, 6.68], [-11.97, 11.98, 8.15], [-7.98, 11.97, 8.15], [-8.0, 13.97, 9.59], [-7.97, 9.98, 9.6], [-9.98, 13.97, 11.0], [-9.98, 9.98, 11.0], [-9.98, 11.97, 12.41], [-5.99, 11.97, 12.41], [-7.98, 7.98, 13.82], [-7.98, 11.97, 13.82], [-7.98, 13.97, 15.23], [-7.98, 9.98, 15.23], [-9.98, 13.97, 16.65], [-9.98, 9.98, 16.65], [-9.98, 11.97, 18.06], [-5.99, 11.97, 18.06], [-7.97, 8.01, 19.46], [-7.99, 12.02, 19.51], [-7.98, 14.0, 20.98], [-7.93, 10.0, 20.86], [-5.89, 10.04, 22.25], [-9.89, 9.97, 22.34], [-9.8, 11.89, 23.8], [-5.65, 11.97, 23.76], [-7.61, 11.42, 24.87], [-13.89, 17.96, 6.93], [-13.97, 15.76, 6.68], [-9.98, 16.17, 6.68], [0.0, 0.01, 8.15], [-11.97, 15.96, 8.15], [-11.99, 17.96, 9.59], [-11.96, 13.97, 9.6], [-13.97, 17.96, 11.0], [-13.97, 13.97, 11.0], [-13.97, 15.97, 12.41], [-9.98, 15.97, 12.41], [-11.97, 11.97, 13.82], [-11.97, 15.97, 13.82], [-11.97, 17.96, 15.23], [-11.97, 13.97, 15.23], [-13.97, 17.96, 16.65], [-13.97, 13.97, 16.65], [-13.97, 15.97, 18.06], [-9.98, 15.97, 18.06], [-11.97, 11.97, 19.52], [-11.99, 15.92, 19.5], [-12.04, 17.94, 20.86], [-11.97, 13.94, 20.98], [-9.98, 13.98, 22.51], [-10.07, 17.89, 22.3], [-14.31, 15.94, 23.57], [-10.2, 16.06, 23.93], [-12.44, 16.61, 24.77], [-4.32, 10.13, 43.72], [-4.82, 12.74, 43.3], [-6.37, 8.08, 42.72], [-4.98, 9.08, 42.56], [-6.88, 11.03, 42.21], [-4.97, 9.74, 40.86], [-6.14, 11.08, 40.57], [-5.13, 12.49, 40.5], [-6.64, 7.71, 39.75], [-7.11, 10.57, 39.25], [-3.55, 10.99, 37.36], [-6.39, 11.47, 36.88], [-5.61, 9.0, 36.2], [-7.0, 7.99, 36.06], [-8.33, 9.17, 35.73], [-7.05, 7.25, 34.41], [-9.06, 9.11, 34.08], [-6.05, 11.69, 33.94], [-5.34, 9.3, 33.25], [-8.1, 9.69, 32.77], [-4.56, 9.94, 30.71], [-4.86, 12.7, 30.45], [-6.49, 7.93, 29.54], [-5.14, 8.99, 29.4], [-7.03, 10.87, 29.19], [-5.21, 9.69, 27.7], [-6.32, 11.11, 27.56], [-5.27, 12.45, 27.57], [-6.95, 7.64, 26.7], [-7.44, 10.77, 26.25], [-7.51, 13.33, 43.72], [-8.01, 15.93, 43.3], [-9.56, 11.28, 42.72], [-8.17, 12.27, 42.56], [-10.07, 14.22, 42.21], [-8.16, 12.93, 40.86], [-9.33, 14.28, 40.57], [-8.33, 15.68, 40.5], [-9.84, 10.91, 39.75], [-10.3, 13.76, 39.25], [-6.75, 14.18, 37.36], [-9.59, 14.66, 36.88], [-8.81, 12.19, 36.2], [-10.19, 11.18, 36.06], [-11.52, 12.37, 35.73], [-10.24, 10.45, 34.41], [-12.25, 12.3, 34.08], [-9.24, 14.89, 33.94], [-8.54, 12.49, 33.25], [-11.29, 12.88, 32.77], [-7.58, 13.09, 30.9], [-8.07, 15.93, 30.49], [-9.67, 11.2, 29.76], [-8.25, 12.15, 29.63], [-10.06, 14.19, 29.47], [-8.15, 12.95, 28.03], [-9.42, 14.23, 27.77], [-8.45, 15.65, 27.67], [-10.12, 10.86, 26.99], [-10.45, 13.55, 26.63], [-10.7, 16.52, 43.72], [-11.21, 19.12, 43.3], [-12.76, 14.47, 42.72], [-11.36, 15.46, 42.56], [-13.26, 17.41, 42.21], [-11.35, 16.12, 40.86], [-12.52, 17.47, 40.57], [-11.52, 18.88, 40.5], [-13.03, 14.1, 39.75], [-13.49, 16.95, 39.25], [-9.94, 17.37, 37.36], [-12.78, 17.85, 36.88], [-12.0, 15.39, 36.2], [-13.39, 14.37, 36.06], [-14.71, 15.56, 35.73], [-13.43, 13.64, 34.41], [-15.45, 15.5, 34.08], [-12.44, 18.08, 33.94], [-11.73, 15.68, 33.25], [-14.49, 16.07, 32.77], [-10.92, 16.46, 30.89], [-11.19, 19.14, 30.44], [-12.82, 14.4, 29.73], [-11.41, 15.38, 29.65], [-13.24, 17.4, 29.09], [-11.25, 16.07, 27.99], [-12.24, 17.5, 27.62], [-11.3, 18.93, 27.58], [-12.91, 13.93, 26.64], [-12.98, 17.04, 26.11], [2.07, 3.75, 43.72], [1.57, 6.35, 43.3], [0.02, 1.7, 42.72], [1.41, 2.69, 42.56], [-0.49, 4.64, 42.21], [1.42, 3.35, 40.86], [0.25, 4.7, 40.57], [1.25, 6.11, 40.5], [-0.26, 1.33, 39.75], [-0.72, 4.18, 39.25], [2.83, 4.6, 37.36], [-0.01, 5.08, 36.88], [0.77, 2.61, 36.2], [-0.61, 1.6, 36.06], [-1.94, 2.79, 35.73], [-0.66, 0.87, 34.41], [-2.67, 2.72, 34.08], [0.33, 5.31, 33.94], [1.04, 2.91, 33.25], [-1.71, 3.3, 32.77], [1.91, 3.6, 30.75], [1.61, 6.36, 30.38], [-0.01, 1.65, 29.52], [1.4, 2.62, 29.44], [-0.42, 4.7, 29.08], [1.5, 3.34, 27.78], [0.44, 4.75, 27.52], [1.43, 6.14, 27.38], [-0.09, 1.21, 26.55], [-0.59, 4.28, 26.2], [-1.13, 6.94, 43.72], [-1.63, 9.54, 43.3], [-3.18, 4.89, 42.72], [-1.78, 5.88, 42.56], [-3.68, 7.84, 42.21], [-1.78, 6.54, 40.86], [-2.94, 7.89, 40.57], [-1.94, 9.3, 40.5], [-3.45, 4.52, 39.75], [-3.91, 7.37, 39.25], [-0.36, 7.79, 37.36], [-3.2, 8.27, 36.88], [-2.42, 5.81, 36.2], [-3.81, 4.79, 36.06], [-5.13, 5.98, 35.73], [-3.85, 4.06, 34.41], [-5.87, 5.92, 34.08], [-2.86, 8.5, 33.94], [-2.15, 6.1, 33.25], [-4.91, 6.49, 32.77], [-1.32, 6.8, 30.73], [-1.65, 9.53, 30.37], [-3.21, 4.8, 29.5], [-1.82, 5.81, 29.41], [-3.77, 7.83, 29.07], [-1.8, 6.56, 27.75], [-2.96, 7.9, 27.5], [-2.01, 9.32, 27.38], [-3.54, 4.44, 26.61], [-4.03, 7.38, 26.21]], "relaxed_positions_A": [[-1.92, 5.99, 6.93], [-1.99, 3.79, 6.68], [2.0, 4.19, 6.68], [-3.99, 4.0, 8.15], [0.0, 3.98, 8.15], [-0.01, 5.99, 9.59], [0.01, 2.0, 9.6], [-2.0, 5.99, 11.0], [-2.0, 2.0, 11.0], [-2.0, 3.99, 12.41], [2.0, 3.99, 12.41], [0.0, 0.0, 13.82], [0.0, 3.99, 13.82], [0.0, 5.99, 15.23], [0.0, 2.0, 15.23], [-2.0, 5.99, 16.65], [-2.0, 2.0, 16.65], [-2.0, 3.99, 18.06], [2.0, 3.99, 18.06], [-11.98, 19.93, 19.46], [-0.02, 3.98, 19.44], [-0.02, 5.97, 20.82], [-0.04, 1.98, 20.84], [1.91, 2.01, 22.28], [1.95, 5.92, 22.22], [-2.18, 3.98, 23.49], [1.91, 4.0, 23.82], [-0.26, 4.24, 24.73], [-5.91, 9.98, 6.93], [-5.98, 7.78, 6.68], [-1.99, 8.18, 6.68], [-7.98, 7.99, 8.15], [-3.99, 7.98, 8.15], [-4.01, 9.98, 9.59], [-3.98, 5.99, 9.6], [-5.99, 9.98, 11.0], [-5.99, 5.99, 11.0], [-5.99, 7.98, 12.41], [-2.0, 7.98, 12.41], [-3.99, 3.99, 13.82], [-3.99, 7.98, 13.82], [-3.99, 9.98, 15.23], [-3.99, 5.99, 15.23], [-5.99, 9.98, 16.65], [-5.99, 5.99, 16.65], [-5.99, 7.98, 18.06], [-2.0, 7.98, 18.06], [-3.98, 4.0, 19.44], [-4.0, 8.0, 19.44], [-3.94, 9.99, 20.83], [-3.98, 6.0, 20.82], [-2.0, 6.03, 22.21], [-1.96, 9.95, 22.24], [-5.92, 8.01, 23.55], [-1.84, 7.99, 23.76], [-3.94, 7.76, 24.76], [-9.9, 13.97, 6.93], [-9.97, 11.77, 6.68], [-5.99, 12.17, 6.68], [-11.97, 11.98, 8.15], [-7.98, 11.97, 8.15], [-8.0, 13.97, 9.59], [-7.97, 9.98, 9.6], [-9.98, 13.97, 11.0], [-9.98, 9.98, 11.0], [-9.98, 11.97, 12.41], [-5.99, 11.97, 12.41], [-7.98, 7.98, 13.82], [-7.98, 11.97, 13.82], [-7.98, 13.97, 15.23], [-7.98, 9.98, 15.23], [-9.98, 13.97, 16.65], [-9.98, 9.98, 16.65], [-9.98, 11.97, 18.06], [-5.99, 11.97, 18.06], [-7.96, 8.01, 19.45], [-7.99, 12.01, 19.49], [-7.98, 14.0, 20.97], [-7.93, 10.0, 20.87], [-5.89, 10.05, 22.24], [-9.9, 9.98, 22.32], [-9.81, 11.9, 23.79], [-5.67, 11.98, 23.77], [-7.63, 11.42, 24.87], [-13.89, 17.96, 6.93], [-13.97, 15.76, 6.68], [-9.98, 16.17, 6.68], [0.0, 0.01, 8.15], [-11.97, 15.96, 8.15], [-11.99, 17.96, 9.59], [-11.96, 13.97, 9.6], [-13.97, 17.96, 11.0], [-13.97, 13.97, 11.0], [-13.97, 15.97, 12.41], [-9.98, 15.97, 12.41], [-11.97, 11.97, 13.82], [-11.97, 15.97, 13.82], [-11.97, 17.96, 15.23], [-11.97, 13.97, 15.23], [-13.97, 17.96, 16.65], [-13.97, 13.97, 16.65], [-13.97, 15.97, 18.06], [-9.98, 15.97, 18.06], [-11.97, 11.96, 19.5], [-11.99, 15.92, 19.49], [-12.04, 17.93, 20.87], [-11.98, 13.93, 20.97], [-9.98, 13.97, 22.44], [-10.06, 17.88, 22.29], [-14.3, 15.92, 23.59], [-10.2, 16.03, 23.94], [-12.42, 16.64, 24.76], [-4.33, 10.16, 43.69], [-4.83, 12.77, 43.27], [-6.38, 8.11, 42.69], [-4.99, 9.11, 42.53], [-6.89, 11.06, 42.18], [-4.98, 9.77, 40.83], [-6.15, 11.11, 40.55], [-5.15, 12.52, 40.48], [-6.66, 7.74, 39.72], [-7.12, 10.6, 39.22], [-3.57, 11.02, 37.33], [-6.41, 11.5, 36.85], [-5.63, 9.03, 36.18], [-7.01, 8.02, 36.03], [-8.34, 9.2, 35.7], [-7.06, 7.28, 34.38], [-9.07, 9.14, 34.05], [-6.06, 11.72, 33.92], [-5.36, 9.33, 33.23], [-8.11, 9.72, 32.74], [-4.56, 9.94, 30.72], [-4.87, 12.7, 30.4], [-6.49, 7.94, 29.58], [-5.14, 8.99, 29.41], [-7.04, 10.88, 29.18], [-5.22, 9.68, 27.72], [-6.33, 11.11, 27.55], [-5.27, 12.45, 27.61], [-6.96, 7.62, 26.69], [-7.46, 10.75, 26.26], [-7.52, 13.36, 43.69], [-8.03, 15.96, 43.27], [-9.58, 11.31, 42.69], [-8.18, 12.3, 42.53], [-10.08, 14.25, 42.18], [-8.17, 12.96, 40.83], [-9.34, 14.31, 40.55], [-8.34, 15.71, 40.48], [-9.85, 10.94, 39.72], [-10.31, 13.79, 39.22], [-6.76, 14.21, 37.33], [-9.6, 14.69, 36.85], [-8.82, 12.22, 36.18], [-10.21, 11.21, 36.03], [-11.53, 12.39, 35.7], [-10.25, 10.48, 34.38], [-12.27, 12.33, 34.05], [-9.26, 14.92, 33.92], [-8.55, 12.52, 33.23], [-11.31, 12.91, 32.74], [-7.57, 13.08, 30.92], [-8.06, 15.95, 30.44], [-9.67, 11.22, 29.79], [-8.25, 12.16, 29.64], [-10.06, 14.2, 29.49], [-8.14, 12.98, 28.05], [-9.43, 14.25, 27.78], [-8.47, 15.68, 27.68], [-10.14, 10.85, 26.95], [-10.46, 13.53, 26.67], [-10.72, 16.55, 43.69], [-11.22, 19.15, 43.27], [-12.77, 14.5, 42.69], [-11.38, 15.49, 42.53], [-13.28, 17.44, 42.18], [-11.37, 16.15, 40.83], [-12.53, 17.5, 40.55], [-11.53, 18.91, 40.48], [-13.04, 14.13, 39.72], [-13.51, 16.98, 39.22], [-9.95, 17.4, 37.33], [-12.79, 17.88, 36.85], [-12.01, 15.42, 36.18], [-13.4, 14.4, 36.03], [-14.72, 15.59, 35.7], [-13.44, 13.67, 34.38], [-15.46, 15.53, 34.05], [-12.45, 18.11, 33.92], [-11.74, 15.71, 33.23], [-14.5, 16.1, 32.74], [-10.88, 16.49, 30.91], [-11.19, 19.15, 30.4], [-12.8, 14.44, 29.89], [-11.4, 15.39, 29.69], [-13.23, 17.42, 29.1], [-11.28, 16.05, 28.02], [-12.24, 17.5, 27.62], [-11.27, 18.92, 27.6], [-12.9, 13.95, 26.56], [-12.99, 17.04, 26.13], [2.06, 3.78, 43.69], [1.55, 6.38, 43.27], [0.0, 1.73, 42.69], [1.4, 2.72, 42.53], [-0.5, 4.67, 42.18], [1.41, 3.38, 40.83], [0.24, 4.73, 40.55], [1.24, 6.13, 40.48], [-0.27, 1.36, 39.72], [-0.73, 4.21, 39.22], [2.82, 4.63, 37.33], [-0.02, 5.11, 36.85], [0.76, 2.64, 36.18], [-0.63, 1.63, 36.03], [-1.95, 2.82, 35.7], [-0.67, 0.9, 34.38], [-2.69, 2.75, 34.05], [0.32, 5.34, 33.92], [1.03, 2.94, 33.23], [-1.73, 3.33, 32.74], [1.91, 3.6, 30.78], [1.62, 6.36, 30.32], [0.0, 1.65, 29.55], [1.41, 2.63, 29.45], [-0.41, 4.71, 29.09], [1.51, 3.36, 27.8], [0.44, 4.77, 27.52], [1.44, 6.15, 27.42], [-0.05, 1.21, 26.53], [-0.6, 4.29, 26.21], [-1.14, 6.97, 43.69], [-1.64, 9.57, 43.27], [-3.19, 4.92, 42.69], [-1.8, 5.91, 42.53], [-3.7, 7.86, 42.18], [-1.79, 6.57, 40.83], [-2.95, 7.92, 40.55], [-1.95, 9.33, 40.48], [-3.46, 4.55, 39.72], [-3.93, 7.4, 39.22], [-0.37, 7.82, 37.33], [-3.21, 8.3, 36.85], [-2.43, 5.84, 36.18], [-3.82, 4.82, 36.03], [-5.14, 6.01, 35.7], [-3.87, 4.09, 34.38], [-5.88, 5.95, 34.05], [-2.87, 8.53, 33.92], [-2.16, 6.13, 33.23], [-4.92, 6.52, 32.74], [-1.31, 6.79, 30.75], [-1.65, 9.53, 30.31], [-3.2, 4.8, 29.54], [-1.81, 5.81, 29.42], [-3.78, 7.83, 29.08], [-1.8, 6.57, 27.78], [-2.97, 7.9, 27.5], [-2.01, 9.32, 27.44], [-3.53, 4.45, 26.6], [-4.04, 7.36, 26.24]], "largest_force_eV_per_A": 0.074}, "notes_on_the_results": {"warnings": ["BeTe's bare levels, and so the dipole, are those of its partly filled plane, and may be far from a real surface's. So may the line-up, where the crystals hardly bond.", "Alone, the slab of BeTe has rearranged, moving an atom of Be by 2.0 Å. Its bare levels are that slab's, and the work is measured against it."]}, "run_times": ["structure search with the learned potential PET-MAD and D3 (262 atoms): 429 s on 16 vCPUs (Intel Xeon).", "r²SCAN+rVV10 potentials and edges of a bulk crystal in our DFT code, 2 runs (2 to 20 atoms): 4 to 19 s each on 16 vCPUs (AMD EPYC).", "HSE06 band edges of a bulk crystal in our DFT code (2 atoms): 6 s on 16 vCPUs (Intel Xeon).", "HSE06 band edges of a bulk crystal in our DFT code (20 atoms): 12 s on 60 vCPUs (AMD EPYC).", "r²SCAN+rVV10 relaxation of a slab in our DFT code, 2 runs (262 atoms): 1,139 to 1,164 s each on 60 vCPUs (AMD EPYC, Intel Xeon).", "r²SCAN+rVV10 single point of a slab in our DFT code, 2 runs (262 atoms): 268 to 303 s each on 60 vCPUs (AMD EPYC, Intel Xeon).", "r²SCAN+rVV10 relaxation of a slab in our DFT code, 3 runs (112 to 150 atoms): 220 to 722 s each on 16 vCPUs (AMD EPYC, Intel Xeon).", "r²SCAN+rVV10 single point of a slab in our DFT code, 3 runs (112 to 150 atoms): 92 to 168 s each on 16 vCPUs (AMD EPYC, Intel Xeon)."]}